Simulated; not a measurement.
{"series": "Thermal ALD from Co(tmeda)Cl2 and SiH2I2", "what_changes": "the film or its face", "about": "These values are gathered from the members' own records, and the series may have further members that aren't given here. A pair of members is compared in the methods that have both. The methods disagree on it if two put it in opposite orders, each by more than any stated margin, and it's otherwise too close to tell if one is within that margin. Signs are counted likewise. A percentage is null where the mean size is within the margin. Agreement between methods doesn't show that they're right.", "quantities": [{"quantity": "the lowest temperature at which the film grows, limited or not, in K", "methods_and_checks": ["Our own mean-field simulations of thermal ALD on one face of the film, every 25 °C from 50 to 650 °C, with rate constants from plane-wave DFT: rev-vdW-DF2's structures and vibrations, and each functional's single points. The model has only the film's own surface and buries free carbon only where a quantity says so, so it can miss the decomposition that ends a real window. It assumes that by-products never return, so that an uphill cycle can run, that a dose of Si or B limits itself, and that just one layer of a compound film can react in a cycle, and mixes freely. It also assumes that H and a co-reactant's own species don't crowd the precursor's, though in DFT's layers they do. Many windows rest on that, so a note gives rev-vdW-DF2's value with shared crowding where it differs. Each cycle has its own list of steps, whose choice can change a carbon-bearing precursor's growth hundreds of times, and decide whether there is any. A full layer can jam, since a step's products need their whole size in it, which can give a false lack of growth. Growth can be very sensitive to those sizes: making one residue 7% smaller cut one cycle's a hundredfold, and giving fragments that differ only in H their own sizes, in place of one, moved some onsets by over 200 K, in several functionals alike. Growth counts as the film's where it's near its composition, the precursor doesn't go on depositing with its residues, and no one foreign solid stays favoured, with over one atom a nm² of its foreign elements on the face, through all the doses (in unlimited growth, the precursor's) of the last cycle, or of most of the last ones where they swing. One usually is after some dose, so a real film may be impure. Growth doesn't count as self-limited where a longer dose of the precursor, or of a co-reactant with Al or Zn, was found to raise the deposit steeply, to several layers. All four functionals put every checked deposition from a halide, a carbonyl or RuO4 too far uphill, by about half of its enthalpy's mean size, so a lack of growth, or etching, may be false even where they agree. This model missed our pass mark against published processes (70% of each outcome right, and temperatures within 50 K, better than guessing their median and 75% in order). So did an earlier version, whose cases guided its changes. It ran at its own doses, on flat faces, and is fitted to no case, but wasn't built blind to any. Growth counted, self-limited or not, at any temperature that the paper tried, unless one foreign solid stayed favoured. The figures are rev-vdW-DF2's. Its new cases are too few for a pass. Of 6 processes that grew the metal, it grew it in 3, but all of those are just old cases with one more dose. In 6 that grew an oxide or a nitride, it grew no metal, but nothing else either. For 7 precursors, its temperatures of decomposition were a mean 219 K from the published ones (42% of the absolute temperature; +162 K with its sign), or 120 K (23%; +40 K) if their carbon can become graphite, against 85 K for guessing their median. Many of the published ones are only upper bounds, and one is disputed. On the old cases, which are no test of the changes, it grew the metal in 19 of the 24 that did (RPBE in 4, and rev-vdW-DF2 in 2 if every adsorbate crowds every other), and wrongly in 3 of the 11 that didn't. It was off by 78 K (16%; +58 K) in 18 lowest reported temperatures of growth, against 47 K for guessing, and by 267 K (50%; +255 K) in 8 of decomposition, or 126 K (24%; +37 K) with graphite, against 86 K. Temperatures outside 50 to 650 °C count as those ends, and without graphite 9 of the 15 precursors didn't decompose below 650 °C. Most of the processes that grew the metal burn the ligands of Ru, Rh or Ir, and none confirms the model's growth from a chloride, or of a silicide or an aluminide. The model also missed our pass mark on published processes for Co, Cu, Ni, Pt, W and four nitrides, with no silicide or aluminide among them. They were listed beforehand, but the model was then changed after runs on closely related cycles, and a few weren't calculated. In rev-vdW-DF2 it grew the metal in 13 of 15 that did (7 if every adsorbate crowds every other, and 4 in RPBE), though two of those were only a Cu precursor's own decomposition. The count stayed at 13 until more of nitrogen's steps were added, which made it 14, but that came after these results had been seen, so the gain is no test. It grew the metal in just 2 of 12 more that had been set aside as poorer tests. It grew a conducting nitride in 2 of 10 that did, and only from 450 °C. Of 28 that gave an oxide, another nitride or nothing, it wrongly grew the conductor in 11 (4 with that crowding), and nothing in 14. With O₂ or O₃ as the only co-reactant, all 12 processes of Co, Cu, Ni and W really gave oxides, but it gave the metal in 7. It was off by a mean 122 K (23% of the absolute temperature; +89 K with its sign) in 11 lowest reported temperatures of growth, most of all on the nitrides, against 79 K for guessing their median. In 11 temperatures of decomposition, many only bounds and none on Cu or Ni, it was off by 264 K (51%; +264 K), or 135 K (26%; +84 K) with graphite, against 66 K. Those figures count as 650 °C the 2 that didn't grow below that, and the 7 that didn't decompose (1 with graphite)."], "members": [{"member": "CoSi(100)", "note": "None up to 923 K in rev-vdW-DF2, r²SCAN+rVV10, optB88-vdW and RPBE. Any metal from the precursor by itself grows at this compound face's rates, though it would soon cover the face, so such growth may be false. As the precursor lands, a ligand already lets go of much of its hold on the metal, so its binding includes that, and its first barriers aren't those of the whole molecule. Whether a search finds such a form is partly chance, and can make similar precursors' binding differ by over 2 eV. The precursor's carbon has no sink in the model's main runs, so any that stays shuts the face, and limits the growth by assumption. A lack of deposition by the precursor alone, or a window's upper end, is therefore no sign that it's stable. In the other limit, if its carbon can also become graphite with no barrier, which may be too easy, the precursor alone first goes on depositing at 525 °C in rev-vdW-DF2. At 125 °C in optB88-vdW the cycles don't settle, but swing, and their mean is given. Such swings need the model's uniform layer, and may not be real. Whether the film grows up to 400 °C in rev-vdW-DF2 is reversed if a metal atom can join or leave the film with one halogen, as at a kink. In rev-vdW-DF2 at 250 to 400 °C a dose converts or removes nearly all of the main solid in the one layer within reach, so with a deeper reach it might go on."}, {"member": "CoSi₂(110)", "note": "None up to 923 K in r²SCAN+rVV10 and RPBE. How much of it would form wasn't calculated. Any metal from the precursor by itself grows at this compound face's rates, though it would soon cover the face, so such growth may be false. The precursor's carbon has no sink in the model's main runs, so any that stays shuts the face, and limits the growth by assumption. A lack of deposition by the precursor alone, or a window's upper end, is therefore no sign that it's stable. In the other limit, if its carbon can also become graphite with no barrier, which may be too easy, the precursor alone first goes on depositing at 400 °C in rev-vdW-DF2. At 250 to 300 °C in optB88-vdW the cycles don't settle, but swing, and their mean is given. Such swings need the model's uniform layer, and may not be real. In rev-vdW-DF2 at 200 to 400 °C a dose converts or removes nearly all of the main solid in the one layer within reach, so with a deeper reach it might go on."}, {"member": "CoSi₂(111)", "note": "None up to 923 K in rev-vdW-DF2 and RPBE. How much of it would form wasn't calculated. Any metal from the precursor by itself grows at this compound face's rates, though it would soon cover the face, so such growth may be false. As the precursor lands, a ligand already lets go of much of its hold on the metal, so its binding includes that, and its first barriers aren't those of the whole molecule. Whether a search finds such a form is partly chance, and can make similar precursors' binding differ by over 2 eV. The precursor's carbon has no sink in the model's main runs, so any that stays shuts the face, and limits the growth by assumption. A lack of deposition by the precursor alone, or a window's upper end, is therefore no sign that it's stable. In the other limit, if its carbon can also become graphite with no barrier, which may be too easy, the precursor alone first goes on depositing at 450 °C in rev-vdW-DF2. At 500 °C in optB88-vdW the cycles don't settle, but swing, and their mean is given. Such swings need the model's uniform layer, and may not be real. Near or below the simulated amounts of Cl*, DFT's layers rebuild the face or react, so their saturation is unsure, and a real face may go on reacting.", "optB88-vdW": 773.0}]}, {"quantity": "the lowest temperature at which the precursor by itself goes on depositing its metal, or a carbide, nitride, oxide or phosphide of it, in K", "methods_and_checks": ["Our own mean-field simulations of thermal ALD on one face of the film, every 25 °C from 50 to 650 °C, with rate constants from plane-wave DFT: rev-vdW-DF2's structures and vibrations, and each functional's single points. The model has only the film's own surface and buries free carbon only where a quantity says so, so it can miss the decomposition that ends a real window. It assumes that by-products never return, so that an uphill cycle can run, that a dose of Si or B limits itself, and that just one layer of a compound film can react in a cycle, and mixes freely. It also assumes that H and a co-reactant's own species don't crowd the precursor's, though in DFT's layers they do. Many windows rest on that, so a note gives rev-vdW-DF2's value with shared crowding where it differs. Each cycle has its own list of steps, whose choice can change a carbon-bearing precursor's growth hundreds of times, and decide whether there is any. A full layer can jam, since a step's products need their whole size in it, which can give a false lack of growth. Growth can be very sensitive to those sizes: making one residue 7% smaller cut one cycle's a hundredfold, and giving fragments that differ only in H their own sizes, in place of one, moved some onsets by over 200 K, in several functionals alike. Growth counts as the film's where it's near its composition, the precursor doesn't go on depositing with its residues, and no one foreign solid stays favoured, with over one atom a nm² of its foreign elements on the face, through all the doses (in unlimited growth, the precursor's) of the last cycle, or of most of the last ones where they swing. One usually is after some dose, so a real film may be impure. Growth doesn't count as self-limited where a longer dose of the precursor, or of a co-reactant with Al or Zn, was found to raise the deposit steeply, to several layers. All four functionals put every checked deposition from a halide, a carbonyl or RuO4 too far uphill, by about half of its enthalpy's mean size, so a lack of growth, or etching, may be false even where they agree. This model missed our pass mark against published processes (70% of each outcome right, and temperatures within 50 K, better than guessing their median and 75% in order). So did an earlier version, whose cases guided its changes. It ran at its own doses, on flat faces, and is fitted to no case, but wasn't built blind to any. Growth counted, self-limited or not, at any temperature that the paper tried, unless one foreign solid stayed favoured. The figures are rev-vdW-DF2's. Its new cases are too few for a pass. Of 6 processes that grew the metal, it grew it in 3, but all of those are just old cases with one more dose. In 6 that grew an oxide or a nitride, it grew no metal, but nothing else either. For 7 precursors, its temperatures of decomposition were a mean 219 K from the published ones (42% of the absolute temperature; +162 K with its sign), or 120 K (23%; +40 K) if their carbon can become graphite, against 85 K for guessing their median. Many of the published ones are only upper bounds, and one is disputed. On the old cases, which are no test of the changes, it grew the metal in 19 of the 24 that did (RPBE in 4, and rev-vdW-DF2 in 2 if every adsorbate crowds every other), and wrongly in 3 of the 11 that didn't. It was off by 78 K (16%; +58 K) in 18 lowest reported temperatures of growth, against 47 K for guessing, and by 267 K (50%; +255 K) in 8 of decomposition, or 126 K (24%; +37 K) with graphite, against 86 K. Temperatures outside 50 to 650 °C count as those ends, and without graphite 9 of the 15 precursors didn't decompose below 650 °C. Most of the processes that grew the metal burn the ligands of Ru, Rh or Ir, and none confirms the model's growth from a chloride, or of a silicide or an aluminide. The model also missed our pass mark on published processes for Co, Cu, Ni, Pt, W and four nitrides, with no silicide or aluminide among them. They were listed beforehand, but the model was then changed after runs on closely related cycles, and a few weren't calculated. In rev-vdW-DF2 it grew the metal in 13 of 15 that did (7 if every adsorbate crowds every other, and 4 in RPBE), though two of those were only a Cu precursor's own decomposition. The count stayed at 13 until more of nitrogen's steps were added, which made it 14, but that came after these results had been seen, so the gain is no test. It grew the metal in just 2 of 12 more that had been set aside as poorer tests. It grew a conducting nitride in 2 of 10 that did, and only from 450 °C. Of 28 that gave an oxide, another nitride or nothing, it wrongly grew the conductor in 11 (4 with that crowding), and nothing in 14. With O₂ or O₃ as the only co-reactant, all 12 processes of Co, Cu, Ni and W really gave oxides, but it gave the metal in 7. It was off by a mean 122 K (23% of the absolute temperature; +89 K with its sign) in 11 lowest reported temperatures of growth, most of all on the nitrides, against 79 K for guessing their median. In 11 temperatures of decomposition, many only bounds and none on Cu or Ni, it was off by 264 K (51%; +264 K), or 135 K (26%; +84 K) with graphite, against 66 K. Those figures count as 650 °C the 2 that didn't grow below that, and the 7 that didn't decompose (1 with graphite)."], "members": [{"member": "CoSi(100)", "note": "No temperature can be given in r²SCAN+rVV10 and RPBE. Any metal from the precursor by itself grows at this compound face's rates, though it would soon cover the face, so such growth may be false. As the precursor lands, a ligand already lets go of much of its hold on the metal, so its binding includes that, and its first barriers aren't those of the whole molecule. Whether a search finds such a form is partly chance, and can make similar precursors' binding differ by over 2 eV. The precursor's carbon has no sink in the model's main runs, so any that stays shuts the face, and limits the growth by assumption. A lack of deposition by the precursor alone, or a window's upper end, is therefore no sign that it's stable. In the other limit, if its carbon can also become graphite with no barrier, which may be too easy, the precursor alone first goes on depositing at 525 °C in rev-vdW-DF2.", "optB88-vdW": 823.0}, {"member": "CoSi₂(110)", "note": "No temperature can be given in r²SCAN+rVV10 and RPBE. Any metal from the precursor by itself grows at this compound face's rates, though it would soon cover the face, so such growth may be false. The precursor's carbon has no sink in the model's main runs, so any that stays shuts the face, and limits the growth by assumption. A lack of deposition by the precursor alone, or a window's upper end, is therefore no sign that it's stable. In the other limit, if its carbon can also become graphite with no barrier, which may be too easy, the precursor alone first goes on depositing at 400 °C in rev-vdW-DF2.", "rev-vdW-DF2": 673.0}, {"member": "CoSi₂(111)", "note": "No temperature can be given in rev-vdW-DF2, optB88-vdW and RPBE. With shared crowding, 773 K. Any metal from the precursor by itself grows at this compound face's rates, though it would soon cover the face, so such growth may be false. As the precursor lands, a ligand already lets go of much of its hold on the metal, so its binding includes that, and its first barriers aren't those of the whole molecule. Whether a search finds such a form is partly chance, and can make similar precursors' binding differ by over 2 eV. The precursor's carbon has no sink in the model's main runs, so any that stays shuts the face, and limits the growth by assumption. A lack of deposition by the precursor alone, or a window's upper end, is therefore no sign that it's stable. In the other limit, if its carbon can also become graphite with no barrier, which may be too easy, the precursor alone first goes on depositing at 450 °C in rev-vdW-DF2. Near or below the simulated amounts of Cl*, DFT's layers rebuild the face or react, so their saturation is unsure, and a real face may go on reacting.", "r²SCAN+rVV10": 748.0}]}, {"quantity": "the lowest temperature at which one dose of the precursor by itself leaves a C atom a nm² in broken ligands, in K", "methods_and_checks": ["Our own mean-field simulations of thermal ALD on one face of the film, every 25 °C from 50 to 650 °C, with rate constants from plane-wave DFT: rev-vdW-DF2's structures and vibrations, and each functional's single points. The model has only the film's own surface and buries free carbon only where a quantity says so, so it can miss the decomposition that ends a real window. It assumes that by-products never return, so that an uphill cycle can run, that a dose of Si or B limits itself, and that just one layer of a compound film can react in a cycle, and mixes freely. It also assumes that H and a co-reactant's own species don't crowd the precursor's, though in DFT's layers they do. Many windows rest on that, so a note gives rev-vdW-DF2's value with shared crowding where it differs. Each cycle has its own list of steps, whose choice can change a carbon-bearing precursor's growth hundreds of times, and decide whether there is any. A full layer can jam, since a step's products need their whole size in it, which can give a false lack of growth. Growth can be very sensitive to those sizes: making one residue 7% smaller cut one cycle's a hundredfold, and giving fragments that differ only in H their own sizes, in place of one, moved some onsets by over 200 K, in several functionals alike. Growth counts as the film's where it's near its composition, the precursor doesn't go on depositing with its residues, and no one foreign solid stays favoured, with over one atom a nm² of its foreign elements on the face, through all the doses (in unlimited growth, the precursor's) of the last cycle, or of most of the last ones where they swing. One usually is after some dose, so a real film may be impure. Growth doesn't count as self-limited where a longer dose of the precursor, or of a co-reactant with Al or Zn, was found to raise the deposit steeply, to several layers. All four functionals put every checked deposition from a halide, a carbonyl or RuO4 too far uphill, by about half of its enthalpy's mean size, so a lack of growth, or etching, may be false even where they agree. This model missed our pass mark against published processes (70% of each outcome right, and temperatures within 50 K, better than guessing their median and 75% in order). So did an earlier version, whose cases guided its changes. It ran at its own doses, on flat faces, and is fitted to no case, but wasn't built blind to any. Growth counted, self-limited or not, at any temperature that the paper tried, unless one foreign solid stayed favoured. The figures are rev-vdW-DF2's. Its new cases are too few for a pass. Of 6 processes that grew the metal, it grew it in 3, but all of those are just old cases with one more dose. In 6 that grew an oxide or a nitride, it grew no metal, but nothing else either. For 7 precursors, its temperatures of decomposition were a mean 219 K from the published ones (42% of the absolute temperature; +162 K with its sign), or 120 K (23%; +40 K) if their carbon can become graphite, against 85 K for guessing their median. Many of the published ones are only upper bounds, and one is disputed. On the old cases, which are no test of the changes, it grew the metal in 19 of the 24 that did (RPBE in 4, and rev-vdW-DF2 in 2 if every adsorbate crowds every other), and wrongly in 3 of the 11 that didn't. It was off by 78 K (16%; +58 K) in 18 lowest reported temperatures of growth, against 47 K for guessing, and by 267 K (50%; +255 K) in 8 of decomposition, or 126 K (24%; +37 K) with graphite, against 86 K. Temperatures outside 50 to 650 °C count as those ends, and without graphite 9 of the 15 precursors didn't decompose below 650 °C. Most of the processes that grew the metal burn the ligands of Ru, Rh or Ir, and none confirms the model's growth from a chloride, or of a silicide or an aluminide. The model also missed our pass mark on published processes for Co, Cu, Ni, Pt, W and four nitrides, with no silicide or aluminide among them. They were listed beforehand, but the model was then changed after runs on closely related cycles, and a few weren't calculated. In rev-vdW-DF2 it grew the metal in 13 of 15 that did (7 if every adsorbate crowds every other, and 4 in RPBE), though two of those were only a Cu precursor's own decomposition. The count stayed at 13 until more of nitrogen's steps were added, which made it 14, but that came after these results had been seen, so the gain is no test. It grew the metal in just 2 of 12 more that had been set aside as poorer tests. It grew a conducting nitride in 2 of 10 that did, and only from 450 °C. Of 28 that gave an oxide, another nitride or nothing, it wrongly grew the conductor in 11 (4 with that crowding), and nothing in 14. With O₂ or O₃ as the only co-reactant, all 12 processes of Co, Cu, Ni and W really gave oxides, but it gave the metal in 7. It was off by a mean 122 K (23% of the absolute temperature; +89 K with its sign) in 11 lowest reported temperatures of growth, most of all on the nitrides, against 79 K for guessing their median. In 11 temperatures of decomposition, many only bounds and none on Cu or Ni, it was off by 264 K (51%; +264 K), or 135 K (26%; +84 K) with graphite, against 66 K. Those figures count as 650 °C the 2 that didn't grow below that, and the 7 that didn't decompose (1 with graphite)."], "members": [{"member": "CoSi(100)", "note": "None up to 923 K in RPBE. Any metal from the precursor by itself grows at this compound face's rates, though it would soon cover the face, so such growth may be false. As the precursor lands, a ligand already lets go of much of its hold on the metal, so its binding includes that, and its first barriers aren't those of the whole molecule. Whether a search finds such a form is partly chance, and can make similar precursors' binding differ by over 2 eV. The precursor's carbon has no sink in the model's main runs, so any that stays shuts the face, and limits the growth by assumption. A lack of deposition by the precursor alone, or a window's upper end, is therefore no sign that it's stable. In the other limit, if its carbon can also become graphite with no barrier, which may be too easy, the precursor alone first goes on depositing at 525 °C in rev-vdW-DF2.", "optB88-vdW": 473.0}, {"member": "CoSi₂(110)", "note": "None up to 923 K in RPBE. Perhaps lower in rev-vdW-DF2 and r²SCAN+rVV10. Any metal from the precursor by itself grows at this compound face's rates, though it would soon cover the face, so such growth may be false. The precursor's carbon has no sink in the model's main runs, so any that stays shuts the face, and limits the growth by assumption. A lack of deposition by the precursor alone, or a window's upper end, is therefore no sign that it's stable. In the other limit, if its carbon can also become graphite with no barrier, which may be too easy, the precursor alone first goes on depositing at 400 °C in rev-vdW-DF2."}, {"member": "CoSi₂(111)", "note": "None up to 923 K in r²SCAN+rVV10 and RPBE. With shared crowding, 773 K. Any metal from the precursor by itself grows at this compound face's rates, though it would soon cover the face, so such growth may be false. As the precursor lands, a ligand already lets go of much of its hold on the metal, so its binding includes that, and its first barriers aren't those of the whole molecule. Whether a search finds such a form is partly chance, and can make similar precursors' binding differ by over 2 eV. The precursor's carbon has no sink in the model's main runs, so any that stays shuts the face, and limits the growth by assumption. A lack of deposition by the precursor alone, or a window's upper end, is therefore no sign that it's stable. In the other limit, if its carbon can also become graphite with no barrier, which may be too easy, the precursor alone first goes on depositing at 450 °C in rev-vdW-DF2. Near or below the simulated amounts of Cl*, DFT's layers rebuild the face or react, so their saturation is unsure, and a real face may go on reacting.", "rev-vdW-DF2": 748.0, "optB88-vdW": 823.0}]}, {"quantity": "the lowest temperature at which the precursor by itself goes on depositing if its carbon can also become graphite with no barrier, in K", "methods_and_checks": ["Our own mean-field simulations of thermal ALD on one face of the film, every 25 °C from 50 to 650 °C, with rate constants from plane-wave DFT: rev-vdW-DF2's structures and vibrations, and each functional's single points. The model has only the film's own surface and buries free carbon only where a quantity says so, so it can miss the decomposition that ends a real window. It assumes that by-products never return, so that an uphill cycle can run, that a dose of Si or B limits itself, and that just one layer of a compound film can react in a cycle, and mixes freely. It also assumes that H and a co-reactant's own species don't crowd the precursor's, though in DFT's layers they do. Many windows rest on that, so a note gives rev-vdW-DF2's value with shared crowding where it differs. Each cycle has its own list of steps, whose choice can change a carbon-bearing precursor's growth hundreds of times, and decide whether there is any. A full layer can jam, since a step's products need their whole size in it, which can give a false lack of growth. Growth can be very sensitive to those sizes: making one residue 7% smaller cut one cycle's a hundredfold, and giving fragments that differ only in H their own sizes, in place of one, moved some onsets by over 200 K, in several functionals alike. Growth counts as the film's where it's near its composition, the precursor doesn't go on depositing with its residues, and no one foreign solid stays favoured, with over one atom a nm² of its foreign elements on the face, through all the doses (in unlimited growth, the precursor's) of the last cycle, or of most of the last ones where they swing. One usually is after some dose, so a real film may be impure. Growth doesn't count as self-limited where a longer dose of the precursor, or of a co-reactant with Al or Zn, was found to raise the deposit steeply, to several layers. All four functionals put every checked deposition from a halide, a carbonyl or RuO4 too far uphill, by about half of its enthalpy's mean size, so a lack of growth, or etching, may be false even where they agree. This model missed our pass mark against published processes (70% of each outcome right, and temperatures within 50 K, better than guessing their median and 75% in order). So did an earlier version, whose cases guided its changes. It ran at its own doses, on flat faces, and is fitted to no case, but wasn't built blind to any. Growth counted, self-limited or not, at any temperature that the paper tried, unless one foreign solid stayed favoured. The figures are rev-vdW-DF2's. Its new cases are too few for a pass. Of 6 processes that grew the metal, it grew it in 3, but all of those are just old cases with one more dose. In 6 that grew an oxide or a nitride, it grew no metal, but nothing else either. For 7 precursors, its temperatures of decomposition were a mean 219 K from the published ones (42% of the absolute temperature; +162 K with its sign), or 120 K (23%; +40 K) if their carbon can become graphite, against 85 K for guessing their median. Many of the published ones are only upper bounds, and one is disputed. On the old cases, which are no test of the changes, it grew the metal in 19 of the 24 that did (RPBE in 4, and rev-vdW-DF2 in 2 if every adsorbate crowds every other), and wrongly in 3 of the 11 that didn't. It was off by 78 K (16%; +58 K) in 18 lowest reported temperatures of growth, against 47 K for guessing, and by 267 K (50%; +255 K) in 8 of decomposition, or 126 K (24%; +37 K) with graphite, against 86 K. Temperatures outside 50 to 650 °C count as those ends, and without graphite 9 of the 15 precursors didn't decompose below 650 °C. Most of the processes that grew the metal burn the ligands of Ru, Rh or Ir, and none confirms the model's growth from a chloride, or of a silicide or an aluminide. The model also missed our pass mark on published processes for Co, Cu, Ni, Pt, W and four nitrides, with no silicide or aluminide among them. They were listed beforehand, but the model was then changed after runs on closely related cycles, and a few weren't calculated. In rev-vdW-DF2 it grew the metal in 13 of 15 that did (7 if every adsorbate crowds every other, and 4 in RPBE), though two of those were only a Cu precursor's own decomposition. The count stayed at 13 until more of nitrogen's steps were added, which made it 14, but that came after these results had been seen, so the gain is no test. It grew the metal in just 2 of 12 more that had been set aside as poorer tests. It grew a conducting nitride in 2 of 10 that did, and only from 450 °C. Of 28 that gave an oxide, another nitride or nothing, it wrongly grew the conductor in 11 (4 with that crowding), and nothing in 14. With O₂ or O₃ as the only co-reactant, all 12 processes of Co, Cu, Ni and W really gave oxides, but it gave the metal in 7. It was off by a mean 122 K (23% of the absolute temperature; +89 K with its sign) in 11 lowest reported temperatures of growth, most of all on the nitrides, against 79 K for guessing their median. In 11 temperatures of decomposition, many only bounds and none on Cu or Ni, it was off by 264 K (51%; +264 K), or 135 K (26%; +84 K) with graphite, against 66 K. Those figures count as 650 °C the 2 that didn't grow below that, and the 7 that didn't decompose (1 with graphite)."], "members": [{"member": "CoSi(100)", "note": "Any metal from the precursor by itself grows at this compound face's rates, though it would soon cover the face, so such growth may be false. As the precursor lands, a ligand already lets go of much of its hold on the metal, so its binding includes that, and its first barriers aren't those of the whole molecule. Whether a search finds such a form is partly chance, and can make similar precursors' binding differ by over 2 eV. The precursor's carbon has no sink in the model's main runs, so any that stays shuts the face, and limits the growth by assumption. A lack of deposition by the precursor alone, or a window's upper end, is therefore no sign that it's stable. In the other limit, if its carbon can also become graphite with no barrier, which may be too easy, the precursor alone first goes on depositing at 525 °C in rev-vdW-DF2.", "r²SCAN+rVV10": 773.0, "optB88-vdW": 823.0, "RPBE": 873.0}, {"member": "CoSi₂(110)", "note": "No temperature can be given in RPBE. With shared crowding, none. Any metal from the precursor by itself grows at this compound face's rates, though it would soon cover the face, so such growth may be false. The precursor's carbon has no sink in the model's main runs, so any that stays shuts the face, and limits the growth by assumption. A lack of deposition by the precursor alone, or a window's upper end, is therefore no sign that it's stable. In the other limit, if its carbon can also become graphite with no barrier, which may be too easy, the precursor alone first goes on depositing at 400 °C in rev-vdW-DF2.", "rev-vdW-DF2": 673.0, "r²SCAN+rVV10": 773.0}, {"member": "CoSi₂(111)", "note": "Any metal from the precursor by itself grows at this compound face's rates, though it would soon cover the face, so such growth may be false. As the precursor lands, a ligand already lets go of much of its hold on the metal, so its binding includes that, and its first barriers aren't those of the whole molecule. Whether a search finds such a form is partly chance, and can make similar precursors' binding differ by over 2 eV. The precursor's carbon has no sink in the model's main runs, so any that stays shuts the face, and limits the growth by assumption. A lack of deposition by the precursor alone, or a window's upper end, is therefore no sign that it's stable. In the other limit, if its carbon can also become graphite with no barrier, which may be too easy, the precursor alone first goes on depositing at 450 °C in rev-vdW-DF2. Near or below the simulated amounts of Cl*, DFT's layers rebuild the face or react, so their saturation is unsure, and a real face may go on reacting.", "rev-vdW-DF2": 723.0, "r²SCAN+rVV10": 748.0, "optB88-vdW": 773.0}]}, {"quantity": "the width of the film's window of self-limited growth up to 400 °C, in K (25 for each temperature in it)", "methods_and_checks": ["Our own mean-field simulations of thermal ALD on one face of the film, every 25 °C from 50 to 650 °C, with rate constants from plane-wave DFT: rev-vdW-DF2's structures and vibrations, and each functional's single points. The model has only the film's own surface and buries free carbon only where a quantity says so, so it can miss the decomposition that ends a real window. It assumes that by-products never return, so that an uphill cycle can run, that a dose of Si or B limits itself, and that just one layer of a compound film can react in a cycle, and mixes freely. It also assumes that H and a co-reactant's own species don't crowd the precursor's, though in DFT's layers they do. Many windows rest on that, so a note gives rev-vdW-DF2's value with shared crowding where it differs. Each cycle has its own list of steps, whose choice can change a carbon-bearing precursor's growth hundreds of times, and decide whether there is any. A full layer can jam, since a step's products need their whole size in it, which can give a false lack of growth. Growth can be very sensitive to those sizes: making one residue 7% smaller cut one cycle's a hundredfold, and giving fragments that differ only in H their own sizes, in place of one, moved some onsets by over 200 K, in several functionals alike. Growth counts as the film's where it's near its composition, the precursor doesn't go on depositing with its residues, and no one foreign solid stays favoured, with over one atom a nm² of its foreign elements on the face, through all the doses (in unlimited growth, the precursor's) of the last cycle, or of most of the last ones where they swing. One usually is after some dose, so a real film may be impure. Growth doesn't count as self-limited where a longer dose of the precursor, or of a co-reactant with Al or Zn, was found to raise the deposit steeply, to several layers. All four functionals put every checked deposition from a halide, a carbonyl or RuO4 too far uphill, by about half of its enthalpy's mean size, so a lack of growth, or etching, may be false even where they agree. This model missed our pass mark against published processes (70% of each outcome right, and temperatures within 50 K, better than guessing their median and 75% in order). So did an earlier version, whose cases guided its changes. It ran at its own doses, on flat faces, and is fitted to no case, but wasn't built blind to any. Growth counted, self-limited or not, at any temperature that the paper tried, unless one foreign solid stayed favoured. The figures are rev-vdW-DF2's. Its new cases are too few for a pass. Of 6 processes that grew the metal, it grew it in 3, but all of those are just old cases with one more dose. In 6 that grew an oxide or a nitride, it grew no metal, but nothing else either. For 7 precursors, its temperatures of decomposition were a mean 219 K from the published ones (42% of the absolute temperature; +162 K with its sign), or 120 K (23%; +40 K) if their carbon can become graphite, against 85 K for guessing their median. Many of the published ones are only upper bounds, and one is disputed. On the old cases, which are no test of the changes, it grew the metal in 19 of the 24 that did (RPBE in 4, and rev-vdW-DF2 in 2 if every adsorbate crowds every other), and wrongly in 3 of the 11 that didn't. It was off by 78 K (16%; +58 K) in 18 lowest reported temperatures of growth, against 47 K for guessing, and by 267 K (50%; +255 K) in 8 of decomposition, or 126 K (24%; +37 K) with graphite, against 86 K. Temperatures outside 50 to 650 °C count as those ends, and without graphite 9 of the 15 precursors didn't decompose below 650 °C. Most of the processes that grew the metal burn the ligands of Ru, Rh or Ir, and none confirms the model's growth from a chloride, or of a silicide or an aluminide. The model also missed our pass mark on published processes for Co, Cu, Ni, Pt, W and four nitrides, with no silicide or aluminide among them. They were listed beforehand, but the model was then changed after runs on closely related cycles, and a few weren't calculated. In rev-vdW-DF2 it grew the metal in 13 of 15 that did (7 if every adsorbate crowds every other, and 4 in RPBE), though two of those were only a Cu precursor's own decomposition. The count stayed at 13 until more of nitrogen's steps were added, which made it 14, but that came after these results had been seen, so the gain is no test. It grew the metal in just 2 of 12 more that had been set aside as poorer tests. It grew a conducting nitride in 2 of 10 that did, and only from 450 °C. Of 28 that gave an oxide, another nitride or nothing, it wrongly grew the conductor in 11 (4 with that crowding), and nothing in 14. With O₂ or O₃ as the only co-reactant, all 12 processes of Co, Cu, Ni and W really gave oxides, but it gave the metal in 7. It was off by a mean 122 K (23% of the absolute temperature; +89 K with its sign) in 11 lowest reported temperatures of growth, most of all on the nitrides, against 79 K for guessing their median. In 11 temperatures of decomposition, many only bounds and none on Cu or Ni, it was off by 264 K (51%; +264 K), or 135 K (26%; +84 K) with graphite, against 66 K. Those figures count as 650 °C the 2 that didn't grow below that, and the 7 that didn't decompose (1 with graphite)."], "members": [{"member": "CoSi(100)", "note": "Any metal from the precursor by itself grows at this compound face's rates, though it would soon cover the face, so such growth may be false. As the precursor lands, a ligand already lets go of much of its hold on the metal, so its binding includes that, and its first barriers aren't those of the whole molecule. Whether a search finds such a form is partly chance, and can make similar precursors' binding differ by over 2 eV. The precursor's carbon has no sink in the model's main runs, so any that stays shuts the face, and limits the growth by assumption. A lack of deposition by the precursor alone, or a window's upper end, is therefore no sign that it's stable. In the other limit, if its carbon can also become graphite with no barrier, which may be too easy, the precursor alone first goes on depositing at 525 °C in rev-vdW-DF2. At 125 °C in optB88-vdW the cycles don't settle, but swing, and their mean is given. Such swings need the model's uniform layer, and may not be real. Whether the film grows up to 400 °C in rev-vdW-DF2 is reversed if a metal atom can join or leave the film with one halogen, as at a kink. In rev-vdW-DF2 at 250 to 400 °C a dose converts or removes nearly all of the main solid in the one layer within reach, so with a deeper reach it might go on.", "rev-vdW-DF2": 0.0, "r²SCAN+rVV10": 0.0, "optB88-vdW": 0.0, "RPBE": 0.0}, {"member": "CoSi₂(110)", "note": "With shared crowding, 200 K. Any metal from the precursor by itself grows at this compound face's rates, though it would soon cover the face, so such growth may be false. The precursor's carbon has no sink in the model's main runs, so any that stays shuts the face, and limits the growth by assumption. A lack of deposition by the precursor alone, or a window's upper end, is therefore no sign that it's stable. In the other limit, if its carbon can also become graphite with no barrier, which may be too easy, the precursor alone first goes on depositing at 400 °C in rev-vdW-DF2. At 250 to 300 °C in optB88-vdW the cycles don't settle, but swing, and their mean is given. Such swings need the model's uniform layer, and may not be real. In rev-vdW-DF2 at 200 to 400 °C a dose converts or removes nearly all of the main solid in the one layer within reach, so with a deeper reach it might go on.", "r²SCAN+rVV10": 0.0, "RPBE": 0.0}, {"member": "CoSi₂(111)", "note": "Any metal from the precursor by itself grows at this compound face's rates, though it would soon cover the face, so such growth may be false. As the precursor lands, a ligand already lets go of much of its hold on the metal, so its binding includes that, and its first barriers aren't those of the whole molecule. Whether a search finds such a form is partly chance, and can make similar precursors' binding differ by over 2 eV. The precursor's carbon has no sink in the model's main runs, so any that stays shuts the face, and limits the growth by assumption. A lack of deposition by the precursor alone, or a window's upper end, is therefore no sign that it's stable. In the other limit, if its carbon can also become graphite with no barrier, which may be too easy, the precursor alone first goes on depositing at 450 °C in rev-vdW-DF2. At 500 °C in optB88-vdW the cycles don't settle, but swing, and their mean is given. Such swings need the model's uniform layer, and may not be real. Near or below the simulated amounts of Cl*, DFT's layers rebuild the face or react, so their saturation is unsure, and a real face may go on reacting.", "rev-vdW-DF2": 0.0, "r²SCAN+rVV10": 0.0, "optB88-vdW": 0.0, "RPBE": 0.0}]}]}